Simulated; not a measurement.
{"title": "Diffusion of Ge through hexagonal VN, as an interstitial", "series": ["Ge in conducting nitrides, between the sites", "Guests in hexagonal VN, between the sites"], "method": "Plane-wave PAW DFT in our DFT code, in a neutral periodic cell of the ideal crystal, of fixed size, at 0 K, with no zero-point energy or spin–orbit coupling. The learned potential PET-OMat-S 1.0 proposed starting structures, and gives none of the values. r²SCAN relaxed them with quicker settings: a 2×2×2 k-mesh, a smearing of 0.2 eV, coarser grids, larger cores for a host's late metals, and plane waves that fade out around 390 eV. r²SCAN's energies are single points at those structures, on a 6×6×6 mesh (interpolated from a coarser one) with that cutoff at 510 eV and a search for lower electronic and magnetic states, and are extrapolated from a smearing of 0.1 eV to none. PBEsol, RPBE and optB86b-vdW gave single points on the coarse mesh, with spin only where r²SCAN has moments and with those structures stretched to each one's own lattice, and take r²SCAN's correction for the mesh.", "search": "The potential found 15 forms and tried 85 paths between them. r²SCAN then made 25 relaxations, screened the saddles that could matter by single points, and made 17 climbing-image elastic bands, from bent starts. No saddle's vibrations were calculated. The search lets the guest push out a host atom that stays near, but adds no other defect to the ideal crystal. This is diffusion through the perfect lattice, while in a real film grain boundaries are often much faster.", "definitions": "The migration barrier is the highest saddle of the lowest path found on which the guest can travel without end, over the defect's lowest form. The highest saddle over the guest's own element is the solution energy plus the barrier. The guest comes from diamond-cubic Ge. A relaxation volume is by how much the defect would swell the crystal at a fixed shape (which the bulk modulus also assumes), and directions are on the conventional cell's three axes.", "known_errors": "Interstitials' barriers in compounds haven't been checked against measurements. In tests, a final mesh 1.6 times as dense moved 9 barriers by 0.01 eV on average (0.4% of their size, and 0.03 eV at most), and 21 vacancies' formation energies by 0.03 eV on average (1.4% of their size, and 0.13 eV at most). Cells of twice the size moved 14 barriers by 0.09 eV on average (3.0% of their size, and 0.39 eV at most), and 12 vacancies' formation energies by 0.07 eV on average (2.3% of their size, and 0.29 eV at most). VASP in our DFT code's place moved 7 barriers by 0.01 eV on average (0.3% of their size, and 0.02 eV at most), and 4 vacancies' formation energies by 0.01 eV on average (0.3% of their size, and 0.02 eV at most). The search can miss a lower path or form. Of 53 routes that a test searched again, twice as hard and with other potentials, 4 ended with a saddle or a resting form over 0.1 eV lower, and 2 with one that much higher, by up to 23% of the barrier. ", "host": {"name": "hexagonal VN", "structure": "WC type", "space_group": "P-6m2 (187)", "r²SCAN lattice constants, Å": [2.728, 2.728, 2.633], "r²SCAN bulk modulus, GPa": 359, "supercell": "128 sites, at least 10.53 Å from their images", "formation energy, eV per atom": {"r²SCAN": -1.35, "PBEsol": -1.38, "RPBE": -0.97, "optB86b-vdW": -1.37}, "r²SCAN mean Bader charges, e": {"V": 1.49, "N": -1.49}, "r²SCAN chemical potentials, in eV from the pure elements'": {"V-rich": {"V": 0.0, "N": -2.71}, "N-rich": {"V": -2.71, "N": 0.0}}}, "values": {"migration barrier, eV": {"r²SCAN": 1.37, "PBEsol": 1.59, "RPBE": 1.55, "optB86b-vdW": 1.53}, "solution energy, eV": {"r²SCAN": 12.1, "PBEsol": 11.73, "RPBE": 11.21, "optB86b-vdW": 11.6}, "highest saddle over the guest's own element, eV": {"r²SCAN": 13.47, "PBEsol": 13.33, "RPBE": 12.76, "optB86b-vdW": 13.13}, "directions": "That barrier is for travel in all three dimensions.", "with the guest never resting on a host atom's site": {"lowest such form over the lowest of all, eV": {"r²SCAN": 0.06, "PBEsol": 0.23, "RPBE": 0.4, "optB86b-vdW": 0.28}, "migration barrier from that form, eV": {"r²SCAN": 1.31, "PBEsol": 1.36, "RPBE": 1.15, "optB86b-vdW": 1.26}}, "agreement": "r²SCAN, PBEsol, RPBE and optB86b-vdW put the migration barrier from 1.37 to 1.59 eV, a spread of 16% of r²SCAN's value."}, "rates": {"about": "Each is log₁₀ of a rate in s⁻¹, as ν exp(−E/kT) with that functional's energy. ν is 4.7 THz, the frequency in a sine-shaped well of the limiting hop's r²SCAN height, length and mass. That leaves out the entropy and the number of equivalent hops, which can add two or more decades, and an error of 0.1 eV is 0.75 decades at 400 °C.", "one interstitial's passages over the highest saddle": {"100 °C": {"r²SCAN": -5.8, "PBEsol": -8.9, "RPBE": -8.3, "optB86b-vdW": -8.0}, "400 °C": {"r²SCAN": 2.4, "PBEsol": 0.7, "RPBE": 1.1, "optB86b-vdW": 1.2}, "800 °C": {"r²SCAN": 6.2, "PBEsol": 5.2, "RPBE": 5.4, "optB86b-vdW": 5.5}}}, "the lowest form, in r²SCAN": {"form": "The guest is on a site of N, 0.04 Å from its centre. An atom of N (1.8 Å from the guest) lies off the sites, 1.76 Å from an atom of V.", "guest's nearest atoms' distances, Å": {"N": [1.82], "V": [2.24, 2.24, 2.24, 2.24, 2.3, 2.3]}, "guest's Bader charge, e": -0.16, "guest's Bader volume, Å³": 11.9, "guest's moment, μB": 0.0, "relaxation volume, Å³": 22.1, "atoms around the guest (x y z from it, Å)": "N 1.18 -0.68 1.21; V -1.50 0.87 -1.41; V -1.51 0.87 1.40; V 1.48 0.88 -1.44; V -0.02 -1.72 -1.44; V 1.53 1.03 1.38; V -0.13 -1.84 1.38; N -0.01 0.01 -2.68; N -1.41 2.38 -0.01; N -2.77 0.03 -0.01; N -0.15 0.08 2.77; N 1.38 2.43 -0.04; N -1.41 -2.41 -0.04; N 2.83 0.08 -0.12; N 1.35 -2.49 -0.12; V 2.71 -1.57 -1.35; V -0.02 3.16 -1.34; V -2.75 -1.57 -1.34; V 2.77 -1.60 1.26; V -0.02 3.19 1.30; V -2.77 -1.57 1.30"}, "the highest saddle, in r²SCAN": {"on a hop in which": "the guest moves 1.72 Å and an atom of V moves 1.26 Å", "guest's nearest atoms' distances, Å": {"N": [1.73, 1.87, 2.16], "V": [2.1, 2.15, 2.24]}, "guest's Bader charge, e": 1.01, "guest's Bader volume, Å³": 8.5, "guest's moment, μB": 0.0, "relaxation volume, Å³": 21.3, "atoms around the guest (x y z from it, Å)": "N 0.49 -1.44 0.83; N -1.18 1.27 0.70; V -1.85 -0.29 -0.97; V 1.96 -0.48 -0.74; N 1.71 1.15 0.67; V 0.34 2.09 -0.74; V -1.14 -0.48 2.02; N 0.35 -1.27 -2.04; N -1.09 1.19 -2.06; V 1.72 -0.47 2.01; V 0.28 1.94 1.97; N -2.52 -1.23 0.65; N 1.70 1.16 -2.03; V 0.29 -2.82 -0.69; V -2.51 2.01 -0.67; N 3.08 -1.26 0.66"}, "path": {"about": "Energies here are r²SCAN's with the quicker settings, over form A, which is the lowest with the final ones. These hops can be repeated without end, and each round advances the guest by 2.63 Å along [0 0 1] on average.", "forms": {"A": {"energy, eV": 0.0, "form": "The guest is on a site of N, 0.04 Å from its centre. An atom of N (1.8 Å from the guest) lies off the sites, 1.76 Å from an atom of V."}, "B": {"energy, eV": 0.04, "form": "The guest lies off the sites, 1.57 Å from the nearest."}, "C": {"energy, eV": 0.49, "form": "The guest lies off the sites, 0.76 Å from the nearest. Empty or shared site: V (0.8 Å from the guest). An atom of V (2.1 Å from the guest) lies off the sites, 2.01 Å from an atom of N."}}, "hops": [{"from": "B", "to": "C", "in which": "the guest moves 1.72 Å and an atom of V moves 1.26 Å", "top, eV": 1.38}, {"from": "C", "to": "B", "in which": "the guest moves 1.72 Å and an atom of V moves 1.26 Å", "top, eV": 1.38}]}, "run_times": ["r²SCAN relaxation of the perfect supercell, in our DFT code (128 atoms): 50 s on 16 vCPUs (AMD EPYC).", "r²SCAN single points at the full cutoff, on the fine mesh with a search for lower electronic states, and on the coarse mesh, in our DFT code (128 atoms): 379 s on 32 vCPUs (AMD EPYC).", "single points in PBEsol, RPBE, optB86b-vdW, in our DFT code (128 atoms): 97 s on 8 vCPUs (AMD EPYC).", "relaxations of a reference crystal or molecule in each functional, in our DFT code, 8 runs (1 to 8 atoms): 8 to 26 s each on 8 vCPUs (AMD EPYC).", "a search for forms and paths with the learned potential PET-OMat-S 1.0, which only proposes structures (129 atoms): 1,157 s on 8 vCPUs (Intel Xeon).", "a stretch of the search for the lowest path, which is many r²SCAN relaxations and elastic bands, in our DFT code (129 atoms): 446 s on one H100.", "r²SCAN single points at the full cutoff, on the fine mesh with a search for lower electronic states, and on the coarse mesh, in our DFT code, 3 runs (129 atoms): 35 to 40 s each on one H100.", "single points in PBEsol, RPBE, optB86b-vdW, in our DFT code (129 atoms): 24 s on one H100."]}